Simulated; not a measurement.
{"reaction": "RhCl(PF3)2 + Si2H6 → Rh(SiH3)2Cl(PF3)2", "what": "Oxidative addition in the gas: the metal inserts into the Si–SiH3 bond of Si2H6.", "about": "One reaction of two uncharged molecules in the gas. The first is a precursor for atomic layer or chemical vapour deposition, a fragment of one or the product of its earlier exchanges, and the other a co-reactant, etchant, by-product or radical that it may meet. Such reactions run where doses overlap, and are only analogues of those on a surface. The reaction was listed by rule, so the same pair may react faster in another way, and its molecules may never have been made. Each is taken as a monomer, though some, such as BH3 and many of Al's, dimerise. Formulas show which atoms are joined, and no multiple bonds.", "method": {"program": "PySCF 2.15.1, in Gaussian basis sets with density fitting. Elements beyond Kr have scalar-relativistic core potentials, and lighter ones no relativity.", "search": "The learned potential OrbMol-v2 searched each molecule's shapes, conformers and spins. It sought the path from random guesses with the bonds half made, and by drawing the free molecules together, and followed each saddle down on both sides. Isomers of one complex are taken to interconvert freely.", "structures": "The lowest few forms of each molecule and the lowest path's saddles were relaxed in ωB97X-D3(BJ), in def2-TZVP with def2-SVP on C and H. So were that path's intermediates, and the reactants' complex and the deepest one where the potential binds them by over 34 kJ/mol, in one whole spin. That functional also gave the harmonic vibrations (by finite differences), the dipoles, the Mayer bond orders and the Hirshfeld charges, whose free atoms are spherical, spin-restricted Hartree–Fock ones.", "energies": "Single points on those structures in def2-TZVPD, with no counterpoise correction. ωB97M-V is the main method, and each molecule has the spin that is lowest in it. Open shells are unrestricted, and so is a singlet saddle, pair's complex or molecule with a partly filled d shell, where ωB97X-D3(BJ) finds that lower. Those states were tested for stability only in that functional, from which the others start. The d⁰ molecules of Cr, Ru and Os were tested too, unless a doubt says otherwise, but are taken as open shells only where all four functionals prefer that by 8 kJ/mol or more, since exact exchange favours it. Other singlet molecules are restricted and untested. r²SCAN has no exact exchange, and usually puts barriers too low. Spin–orbit coupling is left out, but for the levels of free O, OH and halogen atoms, which are from separate first-order PBE0 runs in our DFT code.", "thermal_terms": "Ideal gases at 1 bar, of rigid rotors with unscaled harmonic vibrations, each in one conformer. The entropy of modes under about 100 cm⁻¹ is damped by Grimme's formula. All the methods share these terms.", "rates": "Transition-state theory from the free reactants over each saddle, with Eckart's tunnelling. That is in series with their meeting, as hard spheres 5 Å across, and with the products' parting, by detailed balance with such a meeting (or for a single product, with its falling apart at kT/h). They're forward rates, in the limit of high pressure, with any complex in a steady state. An error of 10 kJ/mol changes one eightfold at 300 °C. The shared entropies' error can be tenfold too, and isn't in the spread."}, "known_errors": ["Against measurements on small molecules, ωB97M-V missed three of our five marks. Its reaction enthalpies are off by 7 kJ/mol on average (8%) in 27 cases with no transition metal, which passed, and by 20 (24%) in 14 with one, which missed. Its 16 rates of abstraction are off threefold on average, which passed. Its 12 other rates are off twentyfold, and their changes between like cases by 106%, which missed. The worst are its only two of transition metals: Ti(NMe2)4 with NH3 is ten million times too slow, for no known reason, and Fe(CO)4 with H2, which changes spin, 20,000 times too fast. Its 20 activation energies are off by 7 kJ/mol (42%), which missed. In that order CCSD(T), which lacks that Ti case, is off by 6%, 16%, elevenfold, eightfold and 21%. Four more cases have no calculated rate. Nearly all the rates are of silanes and germanes, and none is of Mo, W, Ru, Rh or Ir, nor of an exchange between centres, a silylation, an addition to an oxo or a transfer of O.", "In 47 random cases with a rate, most of them small, a separate search from other random starts gave one over ten times higher in 1 (2%), by 300,000 times, and over ten times lower in 2.", "DFT refines only the potential's lowest saddle for a stage, unless that fails. "], "molecules": {"RhCl(PF3)2": {"spin": "singlet", "charges_e": ["Rh +0.13"], "dipole_D": 2.99, "symmetry_number": 1}, "Si2H6": {"spin": "singlet", "reacting_bonds": ["Si–Si 2.33 Å, order 0.95"], "charges_e": ["Si +0.20"], "dipole_D": 0.0, "symmetry_number": 6}, "Rh(SiH3)2Cl(PF3)2": {"spin": "singlet", "reacting_bonds": ["Rh–Si 2.32 Å, order 0.91"], "charges_e": ["Rh +0.06"], "dipole_D": 2.75, "symmetry_number": 2}}, "the_parted_bond_in_the_product": "Si–Si 2.82 Å, order 0.20", "reaction_enthalpy_at_298_K_kJ_mol": {"ωB97M-V": -134.8, "PW6B95-D3(BJ)": -127.7, "PBE0-D3(BJ)": -131.2, "r²SCAN-D4": -133.4, "range": "7.1 kJ/mol, 5% of their mean size", "signs": "agree"}, "of_which_zero_point_kJ_mol": 7.3, "reaction_entropy_at_298_K_J_mol_K": -177.1, "ωB97M-V_reaction_free_energy_at_1_bar_kJ_mol": {"100 °C": -68.1, "200 °C": -49.7, "300 °C": -31.5, "400 °C": -13.3}, "paths": [{"whole_spin": "singlet", "tries": 176, "path": "The lowest found. A lower one may exist.", "stages": [{"saddle_between": "the reactants' complex and the product, by descents on the potential, whose saddle is like this one", "imaginary_mode_cm-1": "160i", "enthalpy_over_the_free_reactants_at_298_K_kJ_mol": {"ωB97M-V": -86.2, "PW6B95-D3(BJ)": -89.1, "PBE0-D3(BJ)": -93.4, "r²SCAN-D4": -93.1, "range": "7.2 kJ/mol, 8% of their mean size", "signs": "agree"}, "of_which_zero_point_kJ_mol": 4.5, "entropy_at_298_K_J_mol_K": -182.8, "parting": ["Si–Si 2.43 Å, order 0.70"], "forming": ["Rh–Si 2.42 Å, order 0.50", "Rh–Si 2.59 Å, order 0.44"], "other_bonds_between_the_two": ["Rh–H 1.93 Å, order 0.25"], "charge_on_the_first_reactants_atoms_e": -0.01, "structure_Å": "Rh 0.00 0.00 0.00; Cl -1.30 1.24 -1.50; F 2.51 -1.87 0.62; P 1.23 -1.24 1.23; F 1.86 -0.62 2.51; F 0.62 -2.53 1.86; F 0.00 -1.40 -2.90; P -0.43 -1.57 -1.42; F -1.91 -1.97 -1.63; F 0.16 -3.00 -1.18; Si -0.01 1.99 1.38; H 1.08 1.56 0.35; H -0.64 3.23 0.90; H 0.71 2.17 2.66; Si -1.70 0.32 1.93; H -2.61 -0.44 1.04; H -2.53 1.40 2.55; H -1.21 -0.53 3.04"}], "lowest_complexes_found": [{"what": "the reactants' complex", "enthalpy_over_the_free_reactants_at_298_K_kJ_mol": {"ωB97M-V": -95.4, "PW6B95-D3(BJ)": -97.1, "PBE0-D3(BJ)": -100.2, "r²SCAN-D4": -95.9, "range": "4.8 kJ/mol, 5% of their mean size", "signs": "agree"}, "entropy_at_298_K_J_mol_K": -164.7, "parting": ["Si–Si 2.33 Å, order 0.89"], "forming": ["Rh–Si 3.07 Å, order 0.13", "Rh–Si 2.53 Å, order 0.41"], "other_bonds_between_the_two": ["Rh–H 1.74 Å, order 0.36"], "charge_on_the_first_reactants_atoms_e": -0.03}]}], "rates": {"°C": [100, 200, 300, 400], "log10_rate_constant_cm3_per_molecule_and_s": {"ωB97M-V": [-9.5, -9.5, -9.4, -9.5], "PW6B95-D3(BJ)": [-9.5, -9.5, -9.4, -9.5], "PBE0-D3(BJ)": [-9.5, -9.5, -9.4, -9.4], "r²SCAN-D4": [-9.5, -9.5, -9.4, -9.4], "range": [0.0, 0.0, 0.0, 0.1]}, "ωB97M-V_log10_chance_per_collision": [0.0, 0.0, 0.0, -0.1], "ωB97M-V_limited_at_300_°C_by": "the reactants' meeting, so this is only a ceiling, and the need to line up can make the real rate far lower", "ωB97M-V_tunnelling_factor_at_the_highest_saddle": [1.0, 1.0, 1.0, 1.0]}, "doubts": ["A single product has to lose its energy in collisions, so at a reactor's low pressure the rate can be far lower, or the product may fall apart in another way.", "Some of these results are doubtful; see the notes after them."], "notes_on_the_results": {"doubts": ["Its highest saddle lies below the free reactants in electronic energy, where transition-state theory overstates the rate. No barrier was sought on the way into the complex before it.", "In the product the parted bond is only 0.49 Å longer than it was, so some of it remains, as a bridge or as in a σ complex."]}, "run_times": ["search over shapes, conformers and spins, with the learned potential OrbMol-v2, 3 runs (8 to 18 atoms): 16 to 70 s each on 4 vCPUs (Intel Xeon).", "ωB97X-D3(BJ) relaxations and vibrations, and single points in four functionals, in PySCF (10 atoms): 1,721 s on 16 vCPUs (AMD EPYC).", "ωB97X-D3(BJ) relaxations and vibrations, and single points in four functionals, in PySCF (8 atoms): 60 s on 4 vCPUs (AMD EPYC).", "ωB97X-D3(BJ) relaxations and vibrations, and single points in four functionals, in PySCF (18 atoms): 2,300 s on 32 vCPUs (AMD EPYC).", "search for a reaction's path, with the learned potential OrbMol-v2, 2 runs (18 atoms): 340 to 529 s each on 16 vCPUs (AMD EPYC, Intel Xeon).", "ωB97X-D3(BJ) saddle search and vibrations, and single points in four functionals, in PySCF (18 atoms): 1,953 s on 32 vCPUs (AMD EPYC).", "ωB97X-D3(BJ) relaxation of a complex, its vibrations, and single points in four functionals, in PySCF (18 atoms): 2,643 s on 32 vCPUs (Intel Xeon)."]}